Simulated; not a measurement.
{"formula": "Y5As2O10Br", "space_group": "C2/m", "property": "Bader charges", "method": {"name": "r²SCAN, with Bader's analysis of the density", "program": "our DFT code", "known_error": "In our tests on over 100 crystals, our DFT code's and VASP's mean charges of an element differed by 0.01 e in the median, and by about 0.3 e at most, in perchlorates, where our DFT code's match a calculation with all the electrons."}, "notes": ["Sites are numbered by element in the order of the structure's list, and are given only where an element's atoms differ by 0.05 e or more.", "A Bader charge is not an oxidation state: in a salt it's usually smaller, and in an alloy it also counts how the atoms share the space.", "Our own script averages the atoms' charges, and gives any maximum of the density on a bond between two like atoms of a non-metal or metalloid to those atoms.", "The remaining notes are on the crystal's structure and ground state.", "The gap in r²SCAN is typically 20 to 30% too narrow, by our tests."], "values": {"mean_charges_e": {"Y": 2.25, "As": 1.72, "O": -1.39, "Br": -0.76}, "charges_of_unlike_sites_e": {"O1": -1.35, "O2": -1.44, "O3": -1.37}, "mean_basin_volumes_Å3": {"Y": 12.8, "As": 13.8, "O": 14.1, "Br": 30.1}}, "structure": {"cell": {"a": 11.992, "b": 5.542, "c": 8.761, "beta": 115.49}, "sites": [["Y", "2a", 0, 0, 0], ["Y", "4i", 0.257, 0, 0.8809], ["Y", "4i", 0.4999, 0, 0.2895], ["As", "4i", 0.2166, 0, 0.3919], ["O", "4i", 0.3668, 0, 0.4064], ["O", "8j", 0.1194, 0.2525, 0.9117], ["O", "8j", 0.1425, 0.238, 0.2409], ["Br", "2c", 0, 0, 0.5]], "relaxed_in": "r²SCAN", "starting_structure": "a guess, made by putting other elements into another crystal's structure, and relaxing or resizing it with learned potentials"}, "ground_state": {"method": "r²SCAN", "program": "our DFT code", "energy_above_hull_meV_per_atom": 3, "magnetic_order": "none"}, "run_times": {"this_property": ["Our DFT code, r²SCAN single point with Bader charges (18 atoms, 192 k-points): 16 s on 16 vCPUs (Intel Xeon)."]}}